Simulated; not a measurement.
{"formula": "Ti7As4", "space_group": "C2/m", "property": "Bader charges", "method": {"name": "r²SCAN, with Bader's analysis of the density", "program": "our DFT code", "known_error": "In our tests on over 100 crystals, our DFT code's and VASP's mean charges of an element differed by 0.01 e in the median, and by about 0.3 e at most, in perchlorates, where our DFT code's match a calculation with all the electrons."}, "notes": ["Sites are numbered by element in the order of the structure's list, and are given only where an element's atoms differ by 0.05 e or more.", "A Bader charge is not an oxidation state: in a salt it's usually smaller, and in an alloy it also counts how the atoms share the space.", "Our own script averages the atoms' charges, and gives any maximum of the density on a bond between two like atoms of a non-metal or metalloid to those atoms.", "Electrons between the atoms, as in an electride, count as an atom's unless the density has a maximum there."], "caution": "The crystal's structure or ground state is in some doubt; see the notes after the results.", "values": {"mean_charges_e": {"Ti": 1.06, "As": -1.85}, "charges_of_unlike_sites_e": {"Ti1": 0.92, "Ti2": 0.88, "Ti3": 1.12, "Ti4": 1.15, "Ti5": 0.92, "Ti6": 1.13, "Ti7": 1.18, "Ti8": 1.02, "As1": -1.74, "As2": -1.97, "As3": -1.79, "As4": -1.91}, "mean_basin_volumes_Å3": {"Ti": 12.1, "As": 23.3}}, "structure": {"cell": {"a": 15.097, "b": 3.497, "c": 13.923, "beta": 104.61}, "sites": [["Ti", "2a", 0, 0, 0], ["Ti", "2d", 0, 0.5, 0.5], ["Ti", "4i", 0.0027, 0, 0.6594], ["Ti", "4i", 0.182, 0, 0.5426], ["Ti", "4i", 0.1968, 0, 0.3058], ["Ti", "4i", 0.2073, 0, 0.7942], ["Ti", "4i", 0.3379, 0, 0.0338], ["Ti", "4i", 0.4283, 0, 0.8288], ["As", "4i", 0.0614, 0, 0.8476], ["As", "4i", 0.1775, 0, 0.1078], ["As", "4i", 0.3698, 0, 0.3421], ["As", "4i", 0.3724, 0, 0.604]], "relaxed_in": "r²SCAN", "starting_structure": "a guess, made by putting other elements into another crystal's structure, and relaxing or resizing it with learned potentials"}, "ground_state": {"method": "r²SCAN", "program": "our DFT code", "energy_above_hull_meV_per_atom": 6, "magnetic_order": "antiferromagnetic", "kind_of_order_is_decided_in_this_method": false}, "notes_on_the_results": {"notes": ["The remaining notes are on the crystal's structure and ground state.", "The magnetic order is undecided, since the lowest states are too close to rank with confidence. DFT often gives a metal weak moments that the real one lacks, so this one's may not be real."]}, "run_times": {"this_property": ["Our DFT code, r²SCAN single point with Bader charges (44 atoms, 160 k-points, spin-polarised): 12 min on 16 vCPUs (AMD EPYC)."]}}